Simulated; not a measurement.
{"formula": "La2YB10O19", "space_group": "C2", "property": "magnetic ground state among collinear orders", "method": {"name": "r²SCAN", "program": "dft", "known_error": "On oxides and halides that come out as metals without a U in our tests, it told rightly whether a magnet has a net moment or is an antiferromagnet in 25 of 44, and gave moments to 32 of 38 that have no magnetic order. Its competing phases and elements may have used one too. Put on one zero, their energies agreed within 0.13 meV per atom in nine of ten, but about one magnetic run in fifty ended in another state."}, "notes": ["The moments are spins alone, and a site's is that within a sphere whose radius is about 0.4 of its atom's shortest bond.", "The polarisation is averaged over about 0.1 eV.", "Without a U, r²SCAN can turn an insulating oxide or halide with moments into a metal.", "r²SCAN can give a metal moments that are too large, or that the real one lacks, and can choose the wrong order."], "caution": "Some of these results are doubtful; see the notes after them.", "structure": {"cell": {"a": 11.077, "b": 6.58, "c": 9.152, "beta": 91.1}, "sites": [["La", "4c", 0.1613, 0, 0.6399], ["Y", "2a", 0, 0.178, 0], ["B", "4c", 0.0407, 0.679, 0.3337], ["B", "4c", 0.068, 0.3107, 0.3753], ["B", "4c", 0.1121, 0.4412, 0.7715], ["B", "4c", 0.1768, 0.9937, 0.2934], ["B", "4c", 0.2376, 0.9883, 0.0284], ["O", "2b", 0, 0.2393, 0.5], ["O", "4c", 0.013, 0.2916, 0.7556], ["O", "4c", 0.0737, 0.8781, 0.3601], ["O", "4c", 0.0698, 0.6467, 0.7281], ["O", "4c", 0.1104, 0.5244, 0.3865], ["O", "4c", 0.1537, 0.0229, 0.1377], ["O", "4c", 0.1453, 0.4393, 0.9295], ["O", "4c", 0.1787, 0.1905, 0.3683], ["O", "4c", 0.1955, 0.014, 0.8921], ["O", "4c", 0.2133, 0.3803, 0.6823]], "relaxed_in": "r²SCAN", "starting_structure": "a guess, made by putting other elements into another crystal's structure, and relaxing or resizing it with learned potentials"}, "values": {"magnetic_order": "ferromagnetic", "kind_of_order_is_decided_in_this_method": false, "net_moment_μB_per_formula_unit": 1.0, "magnetisation_T": 0.035, "site_moments_μB": {"La": 0.16, "Y": 0.15}, "spin_polarisation_at_fermi_level_percent": 100, "whole_band_gap_of_the_insulating_spin_eV": 6.38, "list_of_orders": [{"order": "parallel spins", "energy_meV_per_magnetic_atom": 0}, {"order": "spins opposed in none of the La–La pairs at 4.36 Å and all at 4.63 Å", "energy_meV_per_magnetic_atom": 0.5}, {"order": "spins opposed in all of the La–La pairs at 4.36 Å and all at 4.63 Å", "energy_meV_per_magnetic_atom": 1.2}, {"order": "spins opposed in all of the La–La pairs at 4.36 Å and none at 4.63 Å", "energy_meV_per_magnetic_atom": 1.4}]}, "ground_state": {"method": "r²SCAN", "program": "dft", "energy_above_hull_meV_per_atom": 66}, "notes_on_the_results": {"notes": ["By their coarse meshes of k-points, the list's energies can be several meV off.", "The magnetic order is undecided, since the lowest states are too close to rank with confidence. One of them has opposed spins and no net moment, and the values are for another.", "This is the lowest state found from 11 collinear starts. The list's distances and energies, per La or Y atom, are from rougher runs with fewer k-points, on the structure relaxed from parallel spins. With the full k-points, and relaxed only where that promised a gain, the best other state lies 0.5 meV per La or Y atom higher. The list leaves out further states, from +1.4 up.", "The ground state's Fermi level lies about 0.3 eV above a gap of about 5.8 eV, with 1 electron between them for every 32 atoms. A functional without exact exchange, or a high symmetry, can spread out a carrier that the real crystal traps. It is a half-metal, with its gap in the minority spin."]}}